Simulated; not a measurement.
{"material": "I4/mmm TiAl₃(112) on C2/c Nb₂O₅(100)", "family": "metals on semiconductors and insulators", "design": {"substrate": "Nb2O5", "film": "TiAl3", "fit": 1}, "method": "One abrupt interface between two stoichiometric slabs in vacuum, at 0 K, with the film strained to the substrate. Indices are on the axes of each space group's standard setting. Each crystal was relaxed beforehand in r²SCAN+rVV10 in VASP. The learned potential PET-MAD ranked its faces and endings, and with D3 chose the arrangement, and but for magnetic metals and some other magnets set the film's thinning and inner displacements and each slab's far face, which DFT holds as they are. r²SCAN+rVV10 in our DFT code (PAW, 480 eV, dipole correction) relaxed up to 6 Å on each side of the interface, and the same atoms of each slab alone, for up to three pairs of endings. The values are those of the pair with the highest work of separation less the cost of its two cuts, which is the potential's less what the bare slabs gain in DFT. Band edges are those of the unstrained bulk crystals in HSE06, plus any spin–orbit shift from r²SCAN in VASP, lined up by the atoms' potentials in each slab's middle, and followed to the interface along any field there.", "check_against_measurements": {"summary": "The barriers were compared with published measurements on 249 pairs, whatever face was measured and with a pair's two barriers related by its measured gap, and were 0.45 eV off for electrons and 0.53 for holes (root mean square), with the largest misses on wide gaps. Their differences between two substrates under one metal beat predicting none, though for electrons only narrowly without the gaps of over 5 eV, but those between two metals on one substrate didn't: they were 0.44 eV off against 0.38, though 70% of those measured at 0.2 eV or more had the right sign. The works were compared with those of 62 pairs, mostly from liquid drops on ceramics or glass and then raised by 28% (the median by which the solid metals' calculated surface energies exceed their liquids' measured surface tensions), and were 0.76 J/m² too high on average, most of all on nitrides, SiC and diamond, and their differences were worse than predicting none (1.04 against 0.54 J/m²). The dipole is unchecked. Where two metals' barriers were calculated to differ by 0.65 eV or more, the measured difference was typically a third of that, so a ranking of metals is the calculation's, and may not hold in real contacts. The 25 electron barriers that were calculated at 0.6 eV or less, with 1.5 eV or more for holes, were 0.5 eV too low on average. About a fifth of the library was added after this comparison: most of its magnets, ordered alloys and semimetals, every crystal of over 24 atoms, and those with Pr, Nd or a noble gas. Eleven electron barriers with those metals, seven of them Cr's, were then 0.77 eV off, or 0.43 without Cr on BN, which was 2.2 eV too low. Three more were stopped unfinished.", "properties": {"electron barrier": {"bar": "missed, with an error in a change of substrate of 0.63 eV, against a bar of 0.40 and 1.31 for predicting no change", "least_change_taken_as_resolved": "0.65 eV"}, "hole barrier": {"bar": "missed, with an error in a change of substrate of 0.80 eV, against a bar of 0.40 and 1.71 for predicting no change", "least_change_taken_as_resolved": "0.8 eV"}}, "failed": {"a barrier's change between two metals on one substrate": "an error of 0.44 eV, against a bar of 0.40 and 0.38 for predicting no change", "work of separation": "an error in a change of 1.04 J/m², against a bar of 0.45 and 0.54 for predicting no change"}}, "known_limit": "Against measurements of liquid metals on crystals with a gap, this method's works of separation did worse than predicting no change. They are those of ideal, clean faces, and can be many times the measured ones, above all on diamond, SiC and nitrides. Our DFT code often warns that a k-mesh, which is shifted off Γ, lacks the crystal's symmetry. For 107 bulk crystals with that warning, the HSE06 gaps were within 0.1 eV of VASP's. Its effect on the slabs is untested.", "warnings": ["Nothing tests how far the two crystals would react in time, or whether this interface could be grown. Other faces, endings or oxygen contents can give very different values."], "caution": "Some of these results are doubtful; see the notes after them.", "substrate": {"formula": "Nb2O5", "space_group": "C2/c", "lattice_lengths_A": [12.77, 4.868, 5.545], "face": "(100)", "cells_in_the_ending": 1, "outer_planes_before_relaxing": "O₂, Nb₂ at 0.8 Å, O₂ at 1.2 Å, O₂ at 2.5 Å", "on_the_relaxed_bare_face": "each element's outermost atom lies at a depth of 0.0 Å for O and 0.8 Å for Nb", "hse06_gap_eV": 4.11, "r2scan_rvv10_gap_without_spin_orbit_coupling_eV": 3.09, "spin_orbit_coupling_included": true, "bare_ionisation_energy_eV": 8.82, "bare_electron_affinity_eV": 4.71}, "film": {"formula": "TiAl3", "space_group": "I4/mmm", "lattice_lengths_A": [3.816, 3.816, 8.548], "face": "(112)", "cells_in_the_ending": 1, "outer_planes_before_relaxing": "TiAl₃, TiAl₃ at 2.3 Å", "on_the_relaxed_bare_face": "each element's outermost atom lies at a depth of 0.0 Å for Al and 0.2 Å for Ti", "note": "The lattice lengths are the unstrained crystal's, and the bare levels the strained film's.", "bare_work_function_eV": 4.25}, "fit": "1 cell of TiAl₃(112) on 1 of Nb₂O₅(100), with [11-1] along [010], in 27.0 Å² and 66 atoms; the film is strained by +2.8% and −3.7% in the plane and +0.5% along its normal", "values": {"electron_barrier_eV": 0.27, "hole_barrier_eV": 3.84, "work_of_separation_J_per_m2": 1.8, "shortest_distance_across_A": 1.84, "interface_dipole_eV": -0.73}, "standard_errors": {"electron_barrier_eV": 0.2, "hole_barrier_eV": 0.2, "interface_dipole_eV": 0.2}, "definitions": {"electron_barrier_eV": "The substrate's conduction edge less the Fermi level.", "hole_barrier_eV": "The Fermi level less the substrate's valence edge.", "work_of_separation_J_per_m2": "The energy to part the interface into two relaxed slabs, with the film still strained.", "shortest_distance_across_A": "The shortest distance between an atom of the substrate and one of the film.", "interface_dipole_eV": "How far joining raises the film's levels against the substrate's, from where a common vacuum level puts them.", "standard_errors": "Rough allowances for tied endings, a field in a slab, charge in r²SCAN's bands or a semimetal's gap on the k-mesh. They aren't statistical, and leave out the method's own error."}, "search": ["the learned potential PET-MAD, with D3's dispersion, relaxed 32 placings, and has a work of separation of 1.91 J/m² for this one", "Nb₂O₅ ends, before relaxing and in one cell of its face, in O₂, Nb₂ at 0.8 Å, O₂ at 1.2 Å, O₂ at 2.5 Å", "TiAl₃ ends, before relaxing and in one cell of its face, in TiAl₃, TiAl₃ at 2.3 Å"], "other_endings": [], "bonding": "shortest distance across 1.84 Å (Al–O, the film's atom first); contacts within 1.17 times their covalent radii and 0.7 Å of both atoms' shortest: Al–O 3.7 per nm² at 1.84 Å, Ti–O 3.7 per nm² at 1.94 Å, Al–Nb 3.7 per nm² at 3.22 Å", "structure": {"cell_A": [[4.868, 0.0, 0.0], [0.0, 5.545, 0.0], [0.0, 0.0, 44.8]], "symbols": "O O Nb Nb O O O O O O Nb Nb O O O O Nb Nb O O O O O O Nb Nb O O O O Nb Nb O O O O O O Nb Nb O O Ti Al Al Al Ti Al Al Al Ti Al Al Al Ti Al Al Al Ti Al Al Al Ti Al Al Al", "substrate_atoms": 42, "positions_from_the_learned_potential_A": [[0.14, 5.12, 6.81], [4.73, 2.35, 6.81], [1.08, 3.54, 7.61], [3.78, 0.77, 7.61], [2.33, 2.12, 7.6], [2.54, 4.9, 7.59], [4.35, 0.87, 9.4], [0.51, 3.64, 9.4], [2.71, 2.78, 10.74], [2.15, 0.01, 10.74], [3.68, 1.32, 11.14], [1.18, 4.09, 11.14], [4.52, 4.97, 11.95], [0.35, 2.2, 11.95], [2.79, 1.14, 13.04], [2.08, 3.91, 13.04], [3.61, 4.81, 13.85], [1.26, 2.03, 13.85], [4.59, 3.34, 14.24], [0.28, 0.57, 14.24], [1.95, 2.5, 15.57], [2.92, 5.27, 15.57], [0.28, 4.43, 16.91], [4.59, 1.66, 16.91], [1.26, 2.97, 17.3], [3.61, 0.19, 17.3], [2.08, 1.09, 18.11], [2.79, 3.86, 18.11], [0.34, 2.8, 19.23], [4.52, 0.03, 19.23], [1.2, 0.9, 19.97], [3.67, 3.68, 19.97], [2.16, 5.0, 20.44], [2.7, 2.23, 20.44], [4.39, 4.12, 21.77], [0.46, 1.35, 21.76], [2.59, 0.29, 23.36], [2.26, 3.06, 23.36], [3.71, 4.3, 23.47], [1.14, 1.53, 23.46], [4.7, 2.74, 24.39], [0.15, 5.53, 24.45], [2.8, 2.77, 37.88], [2.67, 5.54, 37.99], [0.31, 4.12, 37.92], [0.31, 1.42, 37.92], [4.2, 5.54, 35.64], [4.22, 2.77, 35.61], [1.77, 1.37, 35.64], [1.78, 4.16, 35.64], [0.76, 2.77, 33.35], [0.76, 5.54, 33.34], [3.2, 4.15, 33.35], [3.2, 1.39, 33.35], [2.15, 5.54, 31.05], [2.15, 2.77, 31.05], [4.58, 1.37, 31.05], [4.58, 4.16, 31.05], [3.57, 2.76, 28.74], [3.55, 5.53, 28.79], [1.12, 4.14, 28.77], [1.12, 1.39, 28.78], [0.06, 0.0, 26.39], [0.13, 2.79, 26.22], [2.52, 1.39, 26.57], [2.54, 4.19, 26.57]], "relaxed_positions_A": [[0.14, 5.12, 6.81], [4.73, 2.35, 6.81], [1.08, 3.54, 7.61], [3.78, 0.77, 7.61], [2.33, 2.12, 7.6], [2.54, 4.9, 7.59], [4.35, 0.87, 9.4], [0.51, 3.64, 9.4], [2.71, 2.78, 10.74], [2.15, 0.01, 10.74], [3.68, 1.32, 11.14], [1.18, 4.09, 11.14], [4.52, 4.97, 11.95], [0.35, 2.2, 11.95], [2.79, 1.14, 13.04], [2.08, 3.91, 13.04], [3.61, 4.81, 13.85], [1.26, 2.03, 13.85], [4.59, 3.34, 14.24], [0.28, 0.57, 14.24], [1.95, 2.5, 15.57], [2.92, 5.27, 15.57], [0.28, 4.43, 16.91], [4.59, 1.66, 16.91], [1.26, 2.97, 17.3], [3.61, 0.19, 17.3], [2.08, 1.09, 18.11], [2.79, 3.86, 18.11], [0.34, 2.8, 19.21], [4.52, 0.03, 19.21], [1.19, 0.94, 19.99], [3.69, 3.71, 20.03], [2.18, 5.03, 20.43], [2.68, 2.26, 20.43], [4.41, 4.08, 21.79], [0.42, 1.33, 21.74], [2.58, 0.33, 23.35], [2.24, 3.1, 23.38], [3.67, 4.36, 23.5], [1.12, 1.57, 23.46], [4.68, 2.74, 24.39], [0.15, 5.55, 24.4], [2.81, 2.76, 37.86], [2.67, 5.53, 37.97], [0.31, 4.11, 37.9], [0.31, 1.41, 37.9], [4.21, 5.53, 35.62], [4.22, 2.76, 35.59], [1.78, 1.36, 35.62], [1.78, 4.15, 35.62], [0.77, 2.76, 33.32], [0.77, 5.53, 33.32], [3.2, 4.14, 33.32], [3.2, 1.38, 33.33], [2.15, 5.53, 31.03], [2.15, 2.76, 31.03], [4.59, 1.36, 31.03], [4.59, 4.15, 31.03], [3.58, 2.76, 28.67], [3.56, 5.53, 28.75], [1.14, 4.14, 28.74], [1.13, 1.38, 28.76], [0.08, 0.02, 26.34], [0.15, 2.82, 26.2], [2.5, 1.38, 26.55], [2.53, 4.22, 26.51]], "largest_force_eV_per_A": 0.075}, "notes_on_the_results": {"warnings": ["Alone, the slab of Nb₂O₅ has states deep in its gap, as a face that isn't fully reconstructed does. Its bare levels, the dipole and the work may therefore be far from a real surface's, and so may the line-up where the crystals hardly bond.", "The Fermi level has reached r²SCAN's own conduction band, whose carriers hold it back, so the barriers are less sure. The edges are read just behind the relaxed atoms."]}, "run_times": ["structure search with the learned potential PET-MAD and D3 (66 atoms): 163 s on 16 vCPUs (Intel Xeon).", "r²SCAN+rVV10 potentials and edges of a bulk crystal in our DFT code (14 atoms): 8 s on 16 vCPUs (Intel Xeon).", "HSE06 band edges of a bulk crystal in our DFT code (14 atoms): 19 s on 16 vCPUs (Intel Xeon).", "r²SCAN+rVV10 relaxation of a slab in our DFT code, 3 runs (24 to 66 atoms): 42 to 222 s each on 16 vCPUs (Intel Xeon).", "r²SCAN+rVV10 single point of a slab in our DFT code, 3 runs (24 to 66 atoms): 24 to 103 s each on 16 vCPUs (Intel Xeon)."]}